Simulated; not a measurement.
{"material": "amorphous Al₅₂Si₂₅Y₂₃ oxide", "family": "silicate, aluminate and oxynitride glasses", "design": {"Al": 52, "Mg": 0, "Sr": 0, "La": 0, "Y": 23, "Sc": 0, "Ta": 0, "Ti": 0, "nitrogen": 0}, "nominal_atomic_percent": {"Al": 19.81, "Si": 9.52, "Y": 8.76, "O": 61.91}, "method": "One small cell of this glass, which a learned potential quenched from the melt. r²SCAN in the DFT code relaxed the atoms without spin, in a cell whose volume the potential had set, and HSE06 was run on the result. A gap lies between a cell's highest filled and lowest empty levels at Γ, so tail and defect states count. The formation energy is from the elements' crystals and O₂ and N₂ molecules, with no correction. The quench is many orders of magnitude faster than any real melt's, and the glass has no hydrogen or pores, so a deposited film may be denser or lighter. This composition may crystallise or unmix when it is really melted.", "check_against_measurements": "None of these values has been checked against measurements.", "atoms_in_the_cell": {"Al": 15, "O": 49, "Si": 8, "Y": 7}, "shows_crystalline_order": false, "formation_energy_ev_per_atom": -3.237, "r2scan_gap_ev": 4.463, "hse06_gap_ev": 5.531, "relaxation": {"converged": true, "steps": 7, "energy_change_ev": -0.075, "largest_force_left_ev_per_angstrom": 0.019}, "structure_from_the_learned_potential": {"cubic_cell_side_angstrom": 10.084, "positions_angstrom": {"Al": [[6.577, 6.936, 7.646], [2.947, 3.192, 0.247], [6.739, 6.652, 1.811], [9.967, 9.005, 6.006], [4.317, 5.383, 6.297], [0.635, 4.449, 3.43], [3.258, 2.692, 7.462], [8.952, 1.636, 2.207], [5.202, 4.592, 9.097], [8.102, 9.166, 0.093], [4.643, 0.028, 6.773], [1.669, 6.783, 2.638], [7.883, 2.422, 9.364], [4.499, 0.569, 2.576], [3.422, 0.317, 9.54]], "O": [[0.343, 7.395, 6.485], [7.729, 5.638, 7.111], [2.709, 6.122, 6.594], [5.488, 9.477, 3.417], [0.09, 6.292, 3.237], [4.956, 6.539, 1.965], [4.408, 4.131, 0.464], [3.392, 1.998, 9.106], [6.831, 8.105, 0.787], [1.532, 3.916, 9.769], [7.101, 7.051, 3.488], [1.431, 2.738, 3.98], [6.691, 3.62, 8.613], [1.192, 9.927, 5.298], [9.113, 0.186, 6.9], [4.045, 4.26, 7.785], [6.421, 0.272, 6.482], [2.829, 2.4, 1.774], [5.003, 2.115, 3.176], [7.622, 0.655, 8.997], [2.491, 7.944, 3.762], [8.303, 0.126, 1.489], [8.272, 1.4, 3.881], [9.374, 2.986, 8.727], [7.978, 2.889, 6.425], [9.863, 4.388, 5.006], [1.766, 7.352, 8.712], [4.148, 1.666, 6.414], [7.437, 8.434, 8.033], [5.419, 6.886, 6.348], [0.453, 5.225, 7.819], [9.419, 3.607, 2.42], [1.834, 9.761, 9.647], [9.648, 8.404, 9.918], [8.763, 8.507, 4.9], [2.814, 0.455, 3.405], [4.278, 10.014, 0.956], [7.607, 5.319, 1.112], [4.403, 9.478, 8.4], [3.786, 9.178, 5.533], [1.93, 7.63, 1.117], [7.747, 2.632, 1.035], [5.606, 6.301, 8.997], [2.176, 5.069, 2.655], [1.479, 2.856, 7.271], [0.526, 1.095, 2.16], [4.213, 5.36, 4.537], [5.85, 4.142, 6.088], [6.859, 4.012, 3.253]], "Si": [[0.663, 3.751, 8.446], [7.626, 9.973, 7.505], [7.867, 4.013, 1.998], [1.16, 8.319, 9.905], [1.384, 6.494, 7.38], [7.148, 4.108, 7.045], [2.507, 9.359, 4.565], [1.824, 1.708, 2.814]], "Y": [[8.793, 6.286, 4.934], [4.869, 7.419, 4.245], [9.96, 2.293, 5.634], [4.525, 7.833, 0.226], [4.326, 4.264, 2.736], [7.624, 9.278, 3.305], [6.362, 2.299, 4.821]]}}, "structure_relaxed_by_dft": {"cubic_cell_side_angstrom": 10.084, "positions_angstrom": {"Al": [[6.595, 6.924, 7.677], [2.937, 3.194, 0.253], [6.734, 6.646, 1.813], [9.944, 8.991, 5.985], [4.325, 5.398, 6.296], [0.636, 4.446, 3.423], [3.248, 2.697, 7.469], [8.97, 1.633, 2.192], [5.186, 4.586, 9.097], [8.106, 9.159, 0.067], [4.616, 0.024, 6.785], [1.654, 6.777, 2.623], [7.877, 2.439, 9.372], [4.513, 0.585, 2.584], [3.424, 0.331, 9.561]], "O": [[0.346, 7.389, 6.455], [7.734, 5.628, 7.124], [2.713, 6.143, 6.555], [5.506, 9.508, 3.437], [0.077, 6.276, 3.227], [4.948, 6.547, 1.966], [4.398, 4.139, 0.47], [3.397, 2.008, 9.112], [6.84, 8.128, 0.831], [1.531, 3.943, 9.79], [7.082, 7.046, 3.493], [1.442, 2.739, 3.965], [6.677, 3.616, 8.609], [1.165, 9.921, 5.267], [9.093, 0.168, 6.885], [4.03, 4.272, 7.777], [6.4, 0.247, 6.481], [2.835, 2.369, 1.765], [4.997, 2.14, 3.182], [7.615, 0.679, 8.977], [2.489, 7.937, 3.749], [8.317, 0.142, 1.448], [8.301, 1.392, 3.877], [9.369, 3.025, 8.768], [7.999, 2.882, 6.433], [9.866, 4.36, 4.996], [1.783, 7.383, 8.679], [4.11, 1.656, 6.416], [7.432, 8.444, 8.091], [5.447, 6.898, 6.366], [0.473, 5.245, 7.814], [9.427, 3.583, 2.403], [1.843, 9.764, 9.677], [9.659, 8.387, 9.926], [8.731, 8.49, 4.896], [2.827, 0.45, 3.408], [4.286, 9.997, 0.97], [7.614, 5.32, 1.127], [4.381, 9.475, 8.414], [3.763, 9.161, 5.544], [1.956, 7.607, 1.092], [7.72, 2.631, 1.041], [5.597, 6.298, 9.015], [2.176, 5.069, 2.652], [1.468, 2.873, 7.293], [0.535, 1.052, 2.161], [4.248, 5.374, 4.535], [5.856, 4.136, 6.097], [6.884, 4.007, 3.268]], "Si": [[0.665, 3.785, 8.465], [7.612, 9.973, 7.502], [7.88, 4.007, 2.001], [1.177, 8.315, 9.894], [1.398, 6.509, 7.358], [7.158, 4.102, 7.044], [2.496, 9.346, 4.557], [1.821, 1.682, 2.81]], "Y": [[8.782, 6.289, 4.927], [4.876, 7.431, 4.259], [9.976, 2.296, 5.615], [4.493, 7.834, 0.245], [4.31, 4.27, 2.746], [7.626, 9.262, 3.253], [6.399, 2.303, 4.796]]}}, "run_times": ["a learned potential's quench at 7 K/ps in LAMMPS, 4 melts to a run, 4 runs (399 atoms): 3,765 to 4,836 s each on 4 vCPUs (AMD EPYC).", "a learned potential's quench of 6 small cells in LAMMPS (79 atoms): 269 s on 4 vCPUs (AMD EPYC).", "r²SCAN relaxation, 6 runs (79 to 84 atoms): 19 to 48 s each on 16 vCPUs (AMD EPYC, Intel Xeon).", "r²SCAN single point, 6 runs (79 to 84 atoms): 5 to 12 s each on 16 vCPUs (AMD EPYC).", "HSE06 single point, 6 runs (79 to 84 atoms): 11 to 21 s each on 16 vCPUs (AMD EPYC, Intel Xeon)."]}